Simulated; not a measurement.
{"formula": "Y3PtIn5", "space_group": "P-62m", "property": "Bader charges", "method": {"name": "r²SCAN, with Bader's analysis of the density", "program": "our DFT code", "known_error": "In our tests on over 100 crystals, our DFT code's and VASP's mean charges of an element differed by 0.01 e in the median, and by about 0.3 e at most, in perchlorates, where our DFT code's match a calculation with all the electrons."}, "notes": ["Sites are numbered by element in the order of the structure's list, and are given only where an element's atoms differ by 0.05 e or more.", "A Bader charge is not an oxidation state: in a salt it's usually smaller, and in an alloy it also counts how the atoms share the space.", "Our own script averages the atoms' charges, and gives any maximum of the density on a bond between two like atoms of a non-metal or metalloid to those atoms.", "Electrons between the atoms, as in an electride, count as an atom's unless the density has a maximum there.", "The values leave out spin–orbit coupling."], "values": {"mean_charges_e": {"Y": 1.61, "Pt": -1.73, "In": -0.62}, "charges_of_unlike_sites_e": {"In1": -1.33, "In2": -0.14}, "mean_basin_volumes_Å3": {"Y": 17.5, "Pt": 27.5, "In": 27.3}}, "structure": {"cell": {"a": 7.481, "c": 4.464}, "sites": [["Y", "3f", 0.3968, 0, 0], ["Pt", "1a", 0, 0, 0], ["In", "2d", "1/3", "2/3", 0.5], ["In", "3g", 0.7592, 0, 0.5]], "relaxed_in": "r²SCAN", "starting_structure": "a guess, made by putting other elements into another crystal's structure, and relaxing or resizing it with learned potentials"}, "ground_state": {"method": "r²SCAN", "program": "our DFT code", "energy_above_hull_meV_per_atom": 0, "magnetic_order": "none"}, "run_times": {"this_property": ["Our DFT code, r²SCAN single point with Bader charges (9 atoms, 539 k-points): 32 s on 4 vCPUs (AMD EPYC)."]}}